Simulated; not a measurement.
{"film": "amorphous In–Sn oxide (In:Sn = 9:1)", "defect": "one H in an oxygen vacancy", "series": "Single H atoms in oxygen vacancies in amorphous In–Sn oxide (In:Sn = 9:1), from site to site", "method": "Plane-wave PAW DFT in our DFT code, at the one k-point (¼, ¼, ¼) and at the film's own fixed lattice. r²SCAN found the structures, with the middle of a smooth cutoff at 330 eV in the searches and then at 540 eV. HSE06, DD-PBE0 and HISS are single points at those structures, at 510 eV. DD-PBE0 has 1/ε∞ = 0.242 of exact exchange, by the film's calculated ε∞, and HISS is a double range-separated hybrid. An even number of electrons was relaxed without spin, and then tested for a lower magnetic state in r²SCAN, but in the hybrids only at saddles with a narrow gap. \"HSE06, relaxed\" is no single point, but has each structure converged again in HSE06. At each charge DFT relaxed starting structures about the site, and for a full shell that stayed there a learned potential proposed more. The lowest form at the site was taken, which needn't be the lowest in the cell. Where hops were searched, it then settled, step by step, into any lower minimum that it reaches with its electrons kept, either over less than 0.2 eV or, if that minimum is no hop away, by a way no higher than its lowest hop. Values are for the settled form unless they say otherwise. Only forms with the H on metal were searched, and a hydroxyl beside trapped electrons may lie lower, as one did by 1.1 eV in r²SCAN in a cell of amorphous SnO₂. Further electrons count as the defect's if a metal within 4.2 Å of the H has a good share of them, so their trap may be a new bond beside it. Some starts at −1 moved metals, an O or the H by 1 to 3 Å to make room for one, and how fast such a form arises is unknown. The learned potential followed up only the first round of those starts, and only where that gave a new or lower form. A hop moves an O or H by over 1.5 Å to another site, or changes what an H is bonded to. It keeps any trapped electrons at every minimum and saddle on its way, and in r²SCAN has a barrier back of at least 0.15 eV. Its barrier is r²SCAN's highest saddle over the start, with no zero-point energy or correction for images. Where it has several, those within 0.1 eV of that one were tested too, and some lower ones, as where its prefactor is large. Its rate adds the waiting time over any of them that lengthens the wait by a quarter or more in some method. An untested one may still be the slowest. A rate is along that one way, and counts no time in any minimum but the start. A hop's end may fall further. A single hop may be undone, so these aren't the activation energies of diffusion. Climbing-image nudged elastic bands (NEBs) ran towards the likeliest neighbouring minima. A saddle was sought at each hump, and any that converged was relaxed down both sides, until saddles, or NEBs with no hump, joined the two ends, or a few rounds had run. The lowest hops found are given, with each sort of end in turn. Rates are from harmonic transition-state theory with quantum modes and no thermal expansion, times Skodje and Truhlar's tunnelling factor for a parabolic barrier. A prefactor is one saddle's rate divided by exp(−barrier/kT), so it includes the zero-point energy, which the barrier leaves out. Every method's rate has r²SCAN's prefactor, in which any other mode within 15 cm⁻¹ of zero counts as 15. The modes are the whole cell's, at the lower cutoff. Structures and charges are r²SCAN's. A metal counts as bonded to O and to H within 2.65 and 2.45 Å for In and 2.6 and 2.35 Å for Sn. A bond to O is broken or made if it passes that by 0.15 Å on both sides. Coordinates are in Å from the O, the vacant site, the H or the middle of two H.", "film's_making": "The film is modelled by 6 cubic and periodic cells of 153 atoms, with no surface and no hydrogen of their own. They're fully oxidised (In at +3, Sn at +4), so no cation dopes them, and they have no carriers. A learned potential cooled each from a melt, at 30 K/ps from 1,900 to 700 K, at no pressure. Its cations began mixed at random, and cells so small can't show whether they would separate. 6 more of this film's cells were dropped for beginning to crystallise. r²SCAN relaxed the cells to zero pressure, though a cube keeps a shear stress, mostly of 1 to 2 GPa, and aged them: it put a vacancy (neutral, and +2) or a proton at each O, or a hydride beside each metal atom, relaxed, undid that and relaxed again, and kept forms that were over 0.04 eV lower with no O–O or metal–metal bond. A wider search can still find lower ones. A sputtered or ALD film isn't made so, and its structure may differ.", "known_errors": "A random sample of defects was repeated, across some tens of amorphous oxides of In or Sn with various other cations. At the same structures, 55 r²SCAN barriers differed in VASP by 0.04 eV (root mean square; 5% of their mean). Against the RPA at the same structures, 227 barriers differed by 14% of their mean in r²SCAN, 8% in HSE06, 7% in DD-PBE0 and 18% in HISS (root mean squares). On average r²SCAN's were 7% lower, and HISS's 7% higher. The following tests are of the same methods in amorphous In–Ga–Zn oxides, and not in this film. At 34 sites r²SCAN's search was repeated with twice the effort and another seed. Of their 50 lowest barriers, 37 stayed within 0.05 eV. The rest moved by a median of 24%, and three several-fold, mostly as the defect began in another form. At the full cutoff and with opposite finite differences, 12 hops' r²SCAN prefactors moved by 0.08 of a decade (root mean square; 20%), but the harmonic approximation itself wasn't tested. Converged again in cells eight times as large, in r²SCAN at the lower cutoff, 61 barriers moved by 0.10 eV (root mean square; 12% of their mean), and most where the defect rearranges the film widely. Nine more had saddles whose filled level lay over r²SCAN's conduction edge or within 0.3 eV of it, and at least four of those ionised. Even with their electrons kept at the defect, the nine fell by 25% on average (17% in HSE06 at those structures), and two by over 75%.", "lab_check": "Nothing that this method gives for defects in this film has been checked against measurements. Against six measured amorphous oxides with Sn or Mg, HSE06's gaps were on average 31% too narrow, and HISS's and DD-PBE0's 12 and 15% off (root mean squares). What follows is of the same method in oxides of In, Ga and Zn alone. We found no measured barrier or rate that is known to be this defect's, so these values are unchecked. Models of films' anneals and transistors' drift that were built on like calculations have missed their tests against measurements.", "cell": {"atoms": "In54 Sn6 O93", "side_Å": 12.59, "film's_density_g/cm³": 6.94}, "site": "cell 2, site 109 (In3Sn), an O that was chosen at random, apart from its cell's others", "charges": [{"charge": "+1", "start": {"vacant_O_site_in_the_perfect_film": {"its_metals_(and_how_many_O_each_has)": "Sn at 2.10 Å (6 O), In at 2.19 Å (6 O), In at 2.32 Å (6 O), In at 2.33 Å (5 O)", "Bader_charge_e": -1.3, "electron's_potential_energy_over_the_mean_at_O_eV": -0.18}, "hydrogen_is": "H on metal", "hydrogen": [{"nearest_O_Å": 2.432, "its_metals": "Sn at 1.81 Å (5 O), In at 2.07 Å (4 O)", "Bader_charge_e": -0.46}]}, "search": "36 relaxations at neighbouring places, 8 NEBs and 11 saddles", "ionising": "It can give electrons to the conduction band, as it becomes a hydroxyl. In r²SCAN the lowest such way found has its top 0.59 eV over the start. That is only an upper bound, and has no rate, since the band lies well over its true edge at this k-point. That way is lower than any hop that was found at this charge, so in r²SCAN it would probably ionise first.", "hops": [{"hop": "H moves among the metals", "saddles_on_the_way": 1, "H_moves_Å": [2.3], "film's_change": {"furthest_move": "O by 1.61 Å", "move_over_0.5_Å": "1 O", "bonds_broken": "1 In–O", "bonds_made": "2 In–O and 1 Sn–O"}, "saddle": {"its_unstable_mode_moves_most": "H", "hydrogen": [{"nearest_O_Å": 2.285, "its_metals": "In at 1.88 Å (5 O), Sn at 2.28 Å (6 O)", "Bader_charge_e": -0.46}], "atoms_within_3.5_Å_of_the_moving_H_xyz": "H 0.00 0.00 0.00; In -1.02 0.09 1.58; Sn 0.70 2.03 -0.75; O -0.10 0.76 -2.15; O 0.87 -0.65 2.17; O 2.32 0.76 -0.72; O -0.06 2.22 1.35; O -2.43 0.95 0.22; In 1.42 -0.60 -2.35; O -1.58 -2.08 1.15; O 0.40 -2.47 -1.54; In -1.56 -2.39 -1.01; In 2.67 0.14 1.42; In -2.10 1.31 -1.96; O -1.05 3.10 -1.07", "imaginary_wavenumber_cm⁻¹": 152}, "end": {"hydrogen_is": "H on metal", "hydrogen": [{"nearest_O_Å": 2.339, "its_metals": "In at 1.98 Å (4 O), In at 2.01 Å (5 O)", "Bader_charge_e": -0.45}]}, "end_over_the_start_eV": {"r²SCAN": 0.52, "HSE06": 0.47, "DD-PBE0": 0.48, "HISS": 0.49, "HSE06, relaxed": 0.45}, "barrier_eV": {"r²SCAN": 0.76, "HSE06": 0.73, "DD-PBE0": 0.74, "HISS": 0.81, "HSE06, relaxed": 0.7}, "barrier's_range_across_methods": {"eV": 0.11, "percent_of_their_mean": 15}, "repeats": [{"method": "Exact exchange with RPA correlation in our DFT code, on r²SCAN's orbitals, with a screening cutoff of 200 eV and at the same k-point and structures. The program warns of so coarse a mesh, but in one InGaZnO₄ cell a 2×2×2 one moved a level and two barriers by under 0.01 eV (about 1% of a barrier).", "barrier_eV": 0.75}], "zero-point_change_eV": -0.03, "rates": {"100 °C": {"prefactor_THz": 25.0, "log10_of_the_rate_per_second": {"r²SCAN": 3.1, "HSE06": 3.5, "DD-PBE0": 3.4, "HISS": 2.5, "HSE06, relaxed": 4.0}, "range_in_decades": 1.5, "H's_rate_over_D's": 1.3}, "250 °C": {"prefactor_THz": 22.0, "log10_of_the_rate_per_second": {"r²SCAN": 6.0, "HSE06": 6.3, "DD-PBE0": 6.2, "HISS": 5.6, "HSE06, relaxed": 6.6}, "range_in_decades": 1.1, "H's_rate_over_D's": 1.2}, "400 °C": {"prefactor_THz": 21.0, "log10_of_the_rate_per_second": {"r²SCAN": 7.6, "HSE06": 7.8, "DD-PBE0": 7.8, "HISS": 7.3, "HSE06, relaxed": 8.1}, "range_in_decades": 0.8, "H's_rate_over_D's": 1.2}}}]}], "note_on_the_runs": "A run of rough relaxations has up to four, with the time of all and the steps of the longest.", "run_times": ["rough r²SCAN relaxations of a search, in our DFT code, 9 runs (153 atoms): 485 to 2,254 s each on 4 vCPUs (AMD EPYC, Intel Xeon).", "rough r²SCAN bands, with their saddles and descents, in our DFT code, 8 runs (153 atoms): 502 to 2,519 s each on 4 vCPUs (AMD EPYC).", "r²SCAN saddle search and single point, in our DFT code, 2 runs (153 atoms): 387 to 415 s each on 8 vCPUs (AMD EPYC, Intel Xeon).", "single points in HSE06, DD-PBE0, HISS, with the search for lower states, in our DFT code, 2 runs (153 atoms): 39 to 90 s each on one H100.", "HSE06 saddle search and single point, in our DFT code (153 atoms): 34 s on one H100.", "r²SCAN relaxation and single point, in our DFT code (153 atoms): 657 s on 8 vCPUs (Intel Xeon).", "HSE06 relaxation and single point, in our DFT code (153 atoms): 31 s on one H100.", "the whole cell's rough r²SCAN force constants, by finite differences, in our DFT code, 2 runs (153 atoms): 154 to 196 s each on one H100.", "single point with r²SCAN, then the RPA, in our DFT code, 2 runs (153 atoms): 78 to 85 s each on one H100."]}